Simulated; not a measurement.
{"formula": "KHPo", "space_group": "Pm", "property": "plasma frequency and Fermi velocity", "method": {"name": "r²SCAN+rVV10", "program": "The DFT code and BoltzTraP2 26.3.1", "known_error": "In our tests on 28 metals, its plasma frequencies missed the measured ones by 13% in the median and were mostly too high, most of all in the magnets Fe and FeSn, at 1.7 and 2.6 times the measured."}, "notes": ["The sums over the Fermi surface are at 300 K, without spin–orbit coupling. The plasma frequency is Drude's, unscreened. All electrons are taken to have one mean free path λ, which isn't calculated. Correlations that make electrons heavier are left out.", "The remaining notes are on the crystal's structure and ground state.", "The crystal's structure is within 0.1 Å of space group Amm2.", "Nearly all the compounds of Po from which the hull is built are copies of like elements' compounds, so a missing competing phase is likelier than usual."], "caution": "Some of these results are doubtful; see the notes after them.", "structure": {"cell": {"a": 5.606, "b": 6.456, "c": 5.639, "beta": 117.64}, "sites": [["K", "1a", 0, 0, 0], ["K", "1b", 0.3222, 0.5, 0.6849], ["H", "1a", 0.2399, 0, 0.6411], ["H", "1a", 0.3667, 0, 0.7729], ["Po", "2c", 0.6606, 0.2501, 0.3434]], "relaxed_in": "r²SCAN+rVV10", "starting_structure": "a guess, made by putting other elements into another crystal's structure, with its cell estimated from like compounds, by learned potentials and a fit to DFT's volumes"}, "values": {"plasma_frequency_eV": 4.07, "rms_fermi_velocity_1e5_m_per_s": 7.17, "resistivity_times_mean_free_path_1e-16_ohm_m2": 33.7, "lowest_plasma_frequency_eV": 0.7, "highest_plasma_frequency_eV": 6.97, "resistivity_times_mean_free_path_along_best_axis_1e-16_ohm_m2": 13.0, "resistivity_times_mean_free_path_along_worst_axis_1e-16_ohm_m2": 186}, "ground_state": {"method": "r²SCAN+rVV10", "program": "dft", "energy_above_hull_meV_per_atom": 21, "magnetic_order": "none"}, "notes_on_the_results": {"notes": ["The plasma frequency is 6.97 eV along b, 0.81 at 19° from a and 0.70 at 19° from the normal to the ab plane, with a root mean square of 4.07. On their own k-mesh, these sums have 0.37 states per eV and atom at the Fermi level.", "The resistivity times λ is 13.0 × 10⁻¹⁶ Ω m² along b, 145 at 17° from a and 186 at 17° from the normal to the ab plane, with a harmonic mean of 33.7.", "A check of the slopes at some points suggests that the interpolation makes the plasma frequency about 4% too low.", "Its free electrons move almost only along one direction. Such a metal often opens a gap by a Peierls distortion, which needs a larger cell or less symmetry than the relaxation allows.", "The remaining notes are on the crystal's structure and ground state.", "The crystal's relaxation began in space group P1 with 6 atoms in the primitive cell, and ended within 0.03 Å of the higher symmetry of space group Pm."]}, "run_times": {"this_property": ["r²SCAN+rVV10 single point with band energies, 15 runs (6 atoms, 240 k-points): from 25 s (bands at 126 k-points) to 4.2 min (bands at 3,239 k-points) on 16 vCPUs (Intel Xeon), summing to 30 min.", "BoltzTraP2, band interpolation and Boltzmann transport, 4 runs (6 atoms, 3 bands): from 4 s (126 irreducible k-points) to 34 s (2,394 irreducible k-points) on 4 vCPUs (AMD EPYC), summing to 49 s.", "BoltzTraP2, band interpolation and Boltzmann transport, 2 runs (6 atoms, 3 bands): 1.8 min (6,479 irreducible k-points) and 8.0 min (13,526 irreducible k-points) on 32 vCPUs.", "Together these used 13 vCPU-hours."]}}